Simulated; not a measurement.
{"material": "P2₁3 RuSi(110) on C2/m MgV₂O₆(001)", "family": "junctions of semiconductors and insulators", "design": {"substrate": "MgV2O6", "film": "RuSi", "fit": 1}, "method": "One abrupt interface between two stoichiometric slabs in vacuum, at 0 K, with the film strained to the substrate. Indices are on the axes of each space group's standard setting. Each crystal was relaxed beforehand in r²SCAN+rVV10 in VASP. The learned potential PET-MAD ranked its faces and endings, and with D3 chose the arrangement, and but for magnetic metals and some other magnets set the film's thinning and inner displacements and each slab's far face, which DFT holds as they are. r²SCAN+rVV10 in our DFT code (PAW, 480 eV, dipole correction) relaxed up to 6 Å on each side of the interface, and the same atoms of each slab alone, for up to three pairs of endings. The values are those of the pair with the highest work of separation less the cost of its two cuts, which is the potential's less what the bare slabs gain in DFT. Band edges are those of the unstrained bulk crystals in HSE06, plus any spin–orbit shift from r²SCAN in VASP, lined up by the atoms' potentials in each slab's middle, and followed to the interface along any field there.", "check_against_measurements": {"summary": "The valence offsets were compared with published measurements on 103 pairs, whatever face was measured, and the conduction offsets on 40, many of them derived from measured gaps. They were 0.91 and 0.93 eV off (root mean square). Half of the valence offsets were within 0.38 eV, but 19 missed by over 1 eV, and the worst by 3.9 eV. Sorted afterwards, those with a face that is said to be made neutral by a partly filled plane, or with a warning of a field, did no better than predicting no change, and those with a gap of over 6 eV were about 1.2 eV off. The work and the dipole are unchecked. About a fifth of the library was added after this comparison: most of its magnets, ordered alloys and semimetals, every crystal of over 24 atoms, and those with Pr, Nd or a noble gas.", "properties": {"valence offset": {"bar": "missed, with a mean error in a change of 0.92 eV, against a bar of 0.35 and 1.76 for predicting no change", "least_change_taken_as_resolved": "0.95 eV"}, "conduction offset": {"bar": "missed, with a mean error in a change of 0.70 eV, against a bar of 0.35 and 1.42 for predicting no change", "least_change_taken_as_resolved": "0.95 eV"}}}, "known_limit": "Our DFT code often warns that a k-mesh, which is shifted off Γ, lacks the crystal's symmetry. For 107 bulk crystals with that warning, the HSE06 gaps were within 0.1 eV of VASP's. Its effect on the slabs is untested.", "warnings": ["Nothing tests how far the two crystals would react in time, or whether this interface could be grown. Other faces, endings or oxygen contents can give very different values."], "caution": "Some of these results are doubtful; see the notes after them.", "substrate": {"formula": "MgV2O6", "space_group": "C2/m", "lattice_lengths_A": [9.242, 3.469, 6.634], "face": "(001)", "cells_in_the_ending": 1, "outer_planes_before_relaxing": "O, V at 0.5 Å, O at 0.9 Å, O at 2.0 Å", "on_the_relaxed_bare_face": "each element's outermost atom lies at a depth of 0.0 Å for O, 0.6 Å for V and 2.8 Å for Mg", "hse06_gap_eV": 3.98, "r2scan_rvv10_gap_without_spin_orbit_coupling_eV": 2.85, "spin_orbit_coupling_included": false, "bare_ionisation_energy_eV": 8.03, "bare_electron_affinity_eV": 4.05}, "film": {"formula": "RuSi", "space_group": "P2_13", "lattice_lengths_A": [4.701, 4.701, 4.701], "face": "(110)", "cells_in_the_ending": 1, "outer_planes_before_relaxing": "Si, RuSi at 0.6 Å, Ru₂ at 1.4 Å, RuSi at 2.2 Å", "on_the_relaxed_bare_face": "each element's outermost atom lies at a depth of 0.0 Å for Si and 0.5 Å for Ru", "note": "The lattice lengths are the unstrained crystal's, and the bare levels the strained film's.", "hse06_gap_eV": 0.7, "r2scan_rvv10_gap_without_spin_orbit_coupling_eV": 0.3, "spin_orbit_coupling_included": true, "bare_ionisation_energy_eV": 5.41, "bare_electron_affinity_eV": 4.71}, "fit": "2 cells of RuSi(110) on 4 of MgV₂O₆(001), with [1-10] along [010], in 64.1 Å² and 220 atoms; the film is strained by +4.3% and −1.7% in the plane and −0.4% along its normal", "values": {"valence_offset_eV": 3.24, "conduction_offset_eV": -0.05, "work_of_separation_J_per_m2": 1.24, "shortest_distance_across_A": 1.63, "interface_dipole_eV": 0.61, "alignment": "between types I and II, as the two conduction edges are nearly level"}, "standard_errors": {}, "definitions": {"valence_offset_eV": "The film's valence edge less the substrate's.", "conduction_offset_eV": "The film's conduction edge less the substrate's.", "work_of_separation_J_per_m2": "The energy to part the interface into two relaxed slabs, with the film still strained.", "shortest_distance_across_A": "The shortest distance between an atom of the substrate and one of the film.", "interface_dipole_eV": "How far joining raises the film's levels against the substrate's, from where a common vacuum level puts them."}, "search": ["the learned potential PET-MAD, with D3's dispersion, relaxed 32 placings, and has a work of separation of 1.42 J/m² for this one", "MgV₂O₆ ends, before relaxing and in one cell of its face, in O, V at 0.5 Å, O at 0.9 Å, O at 2.0 Å", "RuSi ends, before relaxing and in one cell of its face, in Si, RuSi at 0.6 Å, Ru₂ at 1.4 Å, RuSi at 2.2 Å", "RuSi is chiral, and the search may have laid it in either hand"], "other_endings": [], "bonding": "shortest distance across 1.63 Å (Si–O, the film's atom first); contacts within 1.17 times their covalent radii and 0.7 Å of both atoms' shortest: Si–O 4.7 per nm² at 1.63–1.76 Å, Ru–O 4.7 per nm² at 2.18–2.35 Å, Ru–V 4.7 per nm² at 2.53–2.94 Å, Si–V 1.6 per nm² at 2.72 Å", "structure": {"cell_A": [[-6.938, 0.0, 0.0], [0.0, -9.242, 0.0], [0.0, 0.0, 56.0]], "symbols": "O V O O Mg O O V O O V O O Mg O O V O O V O O Mg O O V O O V O O Mg O O V O O V O O Mg O O V O O V O O Mg O O V O O V O O Mg O O V O O V O O Mg O O V O O V O O Mg O O V O O V O O Mg O O V O O V O O Mg O O V O O V O O Mg O O V O Si Ru Si Ru Ru Ru Si Si Si Ru Si Ru Ru Ru Si Si Si Ru Si Ru Ru Ru Si Si Si Ru Si Ru Ru Ru Si Si Si Ru Si Ru Ru Ru Si Si Si Ru Si Ru Ru Ru Si Si Si Ru Si Ru Ru Ru Si Si Si Ru Si Ru Ru Ru Si Si Si Ru Si Ru Ru Ru Si Si Si Ru Si Ru Ru Ru Si Si Si Ru Si Ru Ru Ru Si Si Si Ru Si Ru Ru Ru Si Si Si Ru Si Ru Ru Ru Si Si Si Ru Si Ru Ru Ru Si Si", "substrate_atoms": 108, "positions_from_the_learned_potential_A": [[-3.47, -3.57, 7.34], [-1.73, -3.34, 7.99], [-1.73, -1.78, 8.47], [-1.73, -4.25, 9.39], [-1.74, -0.68, 10.15], [-3.47, -1.82, 10.86], [-3.47, -4.27, 11.9], [-3.47, -2.65, 12.3], [-1.73, -2.4, 12.85], [-3.47, -0.96, 13.6], [-1.73, -0.69, 14.13], [-3.47, -3.69, 14.53], [-1.73, -1.52, 15.59], [-3.47, -2.66, 16.26], [-1.73, -3.79, 16.93], [-3.47, -1.63, 18.0], [-3.47, -0.0, 18.39], [-3.47, -4.36, 18.93], [-1.73, -2.92, 19.67], [-3.47, -2.66, 20.18], [-3.45, -1.08, 20.68], [-3.49, -3.56, 21.64], [-5.26, -4.37, 22.15], [-1.73, -0.82, 23.35], [-1.92, -3.39, 23.91], [-1.99, -1.93, 24.62], [-3.72, -1.61, 25.19], [-1.73, -8.19, 7.34], [-6.93, -7.96, 7.99], [-6.93, -6.41, 8.47], [-6.93, -8.87, 9.39], [-0.0, -5.3, 10.15], [-1.73, -6.44, 10.86], [-1.73, -8.89, 11.9], [-1.73, -7.27, 12.3], [-6.94, -7.02, 12.85], [-1.73, -5.58, 13.6], [-6.94, -5.32, 14.13], [-1.73, -8.31, 14.53], [-6.94, -6.15, 15.59], [-1.73, -7.28, 16.26], [-6.94, -8.41, 16.93], [-1.73, -6.25, 18.0], [-1.73, -4.62, 18.39], [-1.73, -8.98, 18.93], [-0.0, -7.54, 19.67], [-1.73, -7.28, 20.19], [-1.73, -5.66, 20.61], [-1.71, -8.1, 21.65], [-3.44, -9.14, 22.35], [-6.02, -5.98, 23.04], [-6.49, -8.3, 24.23], [-5.99, -6.57, 24.55], [-0.37, -5.54, 25.27], [-6.94, -3.57, 7.34], [-5.2, -3.34, 7.99], [-5.2, -1.78, 8.47], [-5.2, -4.25, 9.39], [-5.21, -0.68, 10.15], [-6.94, -1.82, 10.86], [-6.94, -4.27, 11.9], [-6.94, -2.65, 12.3], [-5.2, -2.4, 12.85], [-0.0, -0.96, 13.6], [-5.2, -0.69, 14.13], [-0.0, -3.69, 14.53], [-5.2, -1.52, 15.59], [-6.94, -2.66, 16.26], [-5.2, -3.79, 16.93], [-6.94, -1.63, 18.0], [-6.94, -0.0, 18.39], [-6.94, -4.36, 18.93], [-5.2, -2.92, 19.67], [-0.01, -2.64, 20.17], [-0.02, -1.05, 20.65], [-0.06, -3.52, 21.63], [-1.77, -4.49, 22.22], [-5.26, -1.13, 23.06], [-5.44, -3.52, 24.06], [-5.35, -1.94, 24.5], [-0.07, -1.27, 25.29], [-5.2, -8.19, 7.34], [-3.47, -7.96, 7.99], [-3.46, -6.41, 8.47], [-3.47, -8.87, 9.39], [-3.47, -5.3, 10.15], [-5.2, -6.44, 10.86], [-5.2, -8.89, 11.9], [-5.2, -7.27, 12.3], [-3.47, -7.02, 12.85], [-5.2, -5.58, 13.6], [-3.47, -5.32, 14.13], [-5.2, -8.31, 14.53], [-3.47, -6.15, 15.59], [-5.2, -7.28, 16.26], [-3.47, -8.41, 16.93], [-5.2, -6.25, 18.0], [-5.2, -4.62, 18.39], [-5.2, -8.98, 18.93], [-3.47, -7.54, 19.67], [-5.2, -7.28, 20.18], [-5.17, -5.66, 20.58], [-5.19, -8.14, 21.63], [-0.03, -9.16, 22.36], [-2.32, -5.95, 23.46], [-3.53, -8.22, 24.16], [-2.92, -6.8, 24.74], [-4.47, -5.98, 25.31], [-2.02, -2.26, 48.66], [-1.36, -9.22, 48.15], [-6.23, -1.33, 47.95], [-5.67, -3.62, 47.36], [-3.83, -1.35, 47.29], [-1.15, -2.33, 46.46], [-3.26, -3.7, 46.78], [-0.43, -9.15, 45.95], [-5.45, -2.21, 45.46], [-4.63, -0.01, 44.91], [-2.68, -1.38, 44.89], [-2.04, -3.56, 44.08], [-0.26, -1.25, 44.02], [-4.6, -2.34, 43.23], [-6.61, -3.66, 43.25], [-3.74, -9.14, 42.68], [-2.01, -2.2, 42.15], [-1.15, -0.03, 41.61], [-6.07, -1.35, 41.58], [-5.49, -3.55, 40.79], [-3.72, -1.23, 40.73], [-1.13, -2.34, 39.92], [-3.15, -3.66, 39.94], [-0.27, -9.14, 39.37], [-5.48, -2.2, 38.84], [-4.62, -0.03, 38.29], [-2.6, -1.35, 38.26], [-2.03, -3.55, 37.48], [-0.25, -1.23, 37.42], [-4.6, -2.34, 36.61], [-6.61, -3.66, 36.63], [-3.74, -9.14, 36.06], [-2.01, -2.2, 35.53], [-1.15, -0.03, 34.98], [-6.07, -1.35, 34.95], [-5.49, -3.55, 34.16], [-3.72, -1.23, 34.11], [-1.13, -2.34, 33.29], [-3.15, -3.66, 33.32], [-0.27, -9.14, 32.75], [-5.48, -2.2, 32.21], [-4.62, -0.03, 31.67], [-2.6, -1.35, 31.64], [-2.02, -3.58, 30.89], [-0.24, -1.24, 30.77], [-4.5, -2.3, 30.03], [-6.58, -3.66, 30.01], [-3.8, -9.19, 29.42], [-2.07, -2.13, 29.04], [-1.25, -9.23, 28.35], [-6.03, -1.32, 28.32], [-5.49, -3.63, 27.79], [-3.7, -1.35, 27.4], [-1.05, -2.34, 26.89], [-3.06, -3.68, 27.08], [-6.87, -8.84, 25.81], [-2.02, -6.88, 48.66], [-1.36, -4.6, 48.15], [-6.23, -5.95, 47.95], [-5.67, -8.24, 47.36], [-3.83, -5.98, 47.29], [-1.15, -6.95, 46.46], [-3.26, -8.32, 46.78], [-0.43, -4.53, 45.95], [-5.45, -6.84, 45.46], [-4.63, -4.63, 44.91], [-2.68, -6.0, 44.89], [-2.04, -8.18, 44.08], [-0.26, -5.87, 44.02], [-4.6, -6.97, 43.23], [-6.61, -8.28, 43.25], [-3.74, -4.52, 42.68], [-2.01, -6.82, 42.15], [-1.15, -4.66, 41.61], [-6.07, -5.97, 41.58], [-5.49, -8.17, 40.79], [-3.72, -5.86, 40.73], [-1.13, -6.97, 39.92], [-3.15, -8.28, 39.94], [-0.27, -4.52, 39.37], [-5.48, -6.82, 38.84], [-4.62, -4.66, 38.29], [-2.6, -5.97, 38.26], [-2.03, -8.17, 37.48], [-0.25, -5.86, 37.42], [-4.6, -6.97, 36.61], [-6.61, -8.28, 36.63], [-3.74, -4.52, 36.06], [-2.01, -6.82, 35.53], [-1.15, -4.66, 34.98], [-6.07, -5.97, 34.95], [-5.49, -8.17, 34.16], [-3.72, -5.86, 34.11], [-1.13, -6.97, 33.29], [-3.15, -8.28, 33.32], [-0.27, -4.52, 32.75], [-5.48, -6.82, 32.21], [-4.62, -4.66, 31.67], [-2.6, -5.97, 31.64], [-2.03, -8.19, 30.88], [-0.24, -5.87, 30.8], [-4.54, -6.96, 29.99], [-6.61, -8.28, 29.95], [-3.78, -4.59, 29.43], [-2.08, -6.86, 28.93], [-1.25, -4.72, 28.44], [-6.07, -6.0, 28.33], [-5.58, -8.25, 27.63], [-3.77, -5.95, 27.32], [-1.19, -7.03, 26.63], [-3.15, -8.33, 27.03], [-0.17, -4.37, 26.39]], "relaxed_positions_A": [[-3.47, -3.57, 7.34], [-1.73, -3.34, 7.99], [-1.73, -1.78, 8.47], [-1.73, -4.25, 9.39], [-1.74, -0.68, 10.15], [-3.47, -1.82, 10.86], [-3.47, -4.27, 11.9], [-3.47, -2.65, 12.3], [-1.73, -2.4, 12.85], [-3.47, -0.96, 13.6], [-1.73, -0.69, 14.13], [-3.47, -3.69, 14.53], [-1.73, -1.52, 15.59], [-3.47, -2.66, 16.26], [-1.73, -3.79, 16.93], [-3.47, -1.63, 18.0], [-3.47, -0.0, 18.39], [-3.47, -4.36, 18.93], [-1.73, -2.92, 19.67], [-3.47, -2.7, 20.24], [-3.46, -1.1, 20.7], [-3.5, -3.61, 21.67], [-5.32, -4.46, 22.21], [-1.72, -0.89, 23.27], [-1.88, -3.43, 23.92], [-1.95, -1.97, 24.6], [-3.7, -1.69, 25.17], [-1.73, -8.19, 7.34], [-6.93, -7.96, 7.99], [-6.93, -6.41, 8.47], [-6.93, -8.87, 9.39], [-0.0, -5.3, 10.15], [-1.73, -6.44, 10.86], [-1.73, -8.89, 11.9], [-1.73, -7.27, 12.3], [-6.94, -7.02, 12.85], [-1.73, -5.58, 13.6], [-6.94, -5.32, 14.13], [-1.73, -8.31, 14.53], [-6.94, -6.15, 15.59], [-1.73, -7.28, 16.26], [-6.94, -8.41, 16.93], [-1.73, -6.25, 18.0], [-1.73, -4.62, 18.39], [-1.73, -8.98, 18.93], [0.0, -7.54, 19.67], [-1.73, -7.28, 20.2], [-1.74, -5.65, 20.58], [-1.73, -8.1, 21.65], [-3.44, -9.22, 22.41], [-6.81, -5.81, 22.77], [-6.57, -8.34, 24.14], [-6.52, -6.53, 24.25], [-0.55, -5.43, 25.29], [-6.94, -3.57, 7.34], [-5.2, -3.34, 7.99], [-5.2, -1.78, 8.47], [-5.2, -4.25, 9.39], [-5.21, -0.68, 10.15], [-6.94, -1.82, 10.86], [-6.94, -4.27, 11.9], [-6.94, -2.65, 12.3], [-5.2, -2.4, 12.85], [0.0, -0.96, 13.6], [-5.2, -0.69, 14.13], [0.0, -3.69, 14.53], [-5.2, -1.52, 15.59], [-6.94, -2.66, 16.26], [-5.2, -3.79, 16.93], [-6.94, -1.63, 18.0], [-6.94, -0.0, 18.39], [-6.94, -4.36, 18.93], [-5.2, -2.92, 19.67], [-0.01, -2.61, 20.16], [-0.01, -1.0, 20.58], [-0.04, -3.42, 21.63], [-1.63, -4.64, 22.32], [-5.26, -1.13, 23.06], [-5.47, -3.54, 24.04], [-5.32, -1.98, 24.49], [-0.06, -1.27, 25.27], [-5.2, -8.19, 7.34], [-3.47, -7.96, 7.99], [-3.46, -6.41, 8.47], [-3.47, -8.87, 9.39], [-3.47, -5.3, 10.15], [-5.2, -6.44, 10.86], [-5.2, -8.89, 11.9], [-5.2, -7.27, 12.3], [-3.47, -7.02, 12.85], [-5.2, -5.58, 13.6], [-3.47, -5.32, 14.13], [-5.2, -8.31, 14.53], [-3.47, -6.15, 15.59], [-5.2, -7.28, 16.26], [-3.47, -8.41, 16.93], [-5.2, -6.25, 18.0], [-5.2, -4.62, 18.39], [-5.2, -8.98, 18.93], [-3.47, -7.54, 19.67], [-5.2, -7.29, 20.21], [-5.17, -5.66, 20.6], [-5.18, -8.11, 21.67], [-0.05, -9.25, 22.35], [-2.53, -5.98, 23.51], [-3.52, -8.34, 24.22], [-3.22, -6.81, 24.74], [-4.95, -6.12, 24.71], [-1.97, -2.28, 48.71], [-1.31, -9.24, 48.2], [-6.18, -1.35, 48.0], [-5.62, -3.64, 47.42], [-3.78, -1.38, 47.35], [-1.11, -2.35, 46.52], [-3.22, -3.72, 46.84], [-0.38, -9.17, 46.01], [-5.41, -2.24, 45.52], [-4.59, -0.03, 44.97], [-2.63, -1.4, 44.94], [-2.0, -3.59, 44.14], [-0.21, -1.27, 44.07], [-4.55, -2.37, 43.29], [-6.57, -3.68, 43.31], [-3.7, -9.16, 42.74], [-1.96, -2.22, 42.21], [-1.1, -0.06, 41.66], [-6.02, -1.38, 41.63], [-5.45, -3.57, 40.84], [-3.68, -1.26, 40.79], [-1.08, -2.37, 39.98], [-3.1, -3.68, 40.0], [-0.23, -9.16, 39.43], [-5.43, -2.22, 38.9], [-4.57, -0.06, 38.35], [-2.55, -1.38, 38.32], [-1.98, -3.57, 37.53], [-0.21, -1.26, 37.48], [-4.55, -2.37, 36.66], [-6.57, -3.68, 36.69], [-3.7, -9.16, 36.12], [-1.96, -2.22, 35.58], [-1.1, -0.06, 35.04], [-6.02, -1.38, 35.01], [-5.45, -3.57, 34.22], [-3.68, -1.26, 34.17], [-1.08, -2.37, 33.35], [-3.1, -3.68, 33.38], [-0.23, -9.16, 32.81], [-5.43, -2.22, 32.27], [-4.57, -0.06, 31.73], [-2.55, -1.38, 31.7], [-1.98, -3.58, 30.93], [-0.19, -1.25, 30.84], [-4.5, -2.33, 30.08], [-6.52, -3.7, 30.07], [-3.75, -9.17, 29.45], [-1.98, -2.16, 29.05], [-1.12, -9.25, 28.39], [-5.96, -1.35, 28.31], [-5.37, -3.65, 27.79], [-3.61, -1.34, 27.49], [-1.0, -2.37, 26.91], [-2.99, -3.76, 27.02], [-6.82, -8.84, 25.77], [-1.97, -6.9, 48.71], [-1.31, -4.62, 48.2], [-6.18, -5.97, 48.0], [-5.62, -8.26, 47.42], [-3.78, -6.0, 47.35], [-1.11, -6.97, 46.52], [-3.22, -8.35, 46.84], [-0.38, -4.55, 46.01], [-5.41, -6.86, 45.52], [-4.59, -4.66, 44.97], [-2.63, -6.02, 44.94], [-2.0, -8.21, 44.14], [-0.21, -5.89, 44.07], [-4.55, -6.99, 43.29], [-6.57, -8.3, 43.31], [-3.7, -4.54, 42.74], [-1.96, -6.84, 42.21], [-1.1, -4.68, 41.66], [-6.02, -6.0, 41.63], [-5.45, -8.19, 40.84], [-3.68, -5.88, 40.79], [-1.08, -6.99, 39.98], [-3.1, -8.3, 40.0], [-0.23, -4.54, 39.43], [-5.43, -6.84, 38.9], [-4.57, -4.68, 38.35], [-2.55, -6.0, 38.32], [-1.98, -8.19, 37.53], [-0.21, -5.88, 37.48], [-4.55, -6.99, 36.66], [-6.57, -8.3, 36.69], [-3.7, -4.54, 36.12], [-1.96, -6.84, 35.58], [-1.1, -4.68, 35.04], [-6.02, -6.0, 35.01], [-5.45, -8.19, 34.22], [-3.68, -5.88, 34.17], [-1.08, -6.99, 33.35], [-3.1, -8.3, 33.38], [-0.23, -4.54, 32.81], [-5.43, -6.84, 32.27], [-4.57, -4.68, 31.73], [-2.55, -6.0, 31.7], [-1.99, -8.2, 30.91], [-0.19, -5.89, 30.89], [-4.55, -6.99, 30.07], [-6.55, -8.32, 30.0], [-3.73, -4.58, 29.49], [-1.92, -6.89, 28.97], [-1.08, -4.73, 28.48], [-5.94, -6.04, 28.28], [-5.48, -8.28, 27.6], [-3.56, -5.98, 27.54], [-1.13, -7.05, 26.62], [-3.09, -8.31, 27.01], [-0.07, -4.33, 26.4]], "largest_force_eV_per_A": 0.03}, "notes_on_the_results": {"warnings": ["Alone, the slab of RuSi has states deep in its gap, as a face that isn't fully reconstructed does. Its bare levels, the dipole and the work may therefore be far from a real surface's, and so may the line-up where the crystals hardly bond.", "The joined cell has rearranged, moving an atom of O in MgV₂O₆ by 1.5 Å, and another search could end elsewhere.", "The crystals have begun to react or mix, and the values include that. These atoms have lost at least half of their shortest bonds to their own crystal, and are bonded to the other: 1 O of MgV₂O₆ (from V to Si)."]}, "run_times": ["structure search with the learned potential PET-MAD and D3 (220 atoms): 347 s on 16 vCPUs (Intel Xeon).", "r²SCAN+rVV10 potentials and edges of a bulk crystal in our DFT code, 2 runs (8 to 9 atoms): 6 s each on 16 vCPUs (AMD EPYC).", "HSE06 band edges of a bulk crystal in our DFT code, 2 runs (8 to 9 atoms): 9 to 11 s each on 16 vCPUs (AMD EPYC, Intel Xeon).", "r²SCAN+rVV10 relaxation of a slab in our DFT code, 3 runs (108 to 220 atoms): 101 to 1,741 s each on 16 vCPUs (Intel Xeon).", "r²SCAN+rVV10 single point of a slab in our DFT code, 3 runs (108 to 220 atoms): 86 to 379 s each on 16 vCPUs (Intel Xeon)."]}